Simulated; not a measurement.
{"material": "P6/mmm Li₃N(10-10) on Pnma TlF₃(101)", "family": "junctions of semiconductors and insulators", "design": {"substrate": "TlF3", "film": "Li3N", "fit": 1}, "method": "Our DFT code. r²SCAN+rVV10 with PAW at 480 eV and a dipole correction, on two stoichiometric slabs that meet at one interface, in vacuum. A metal's slab is about 12 Å thick, and another's about 18 to 22 Å, or less in the densest crystals. The learned potential PET-MAD, with D3, thins the strained film, relaxes each slab's far face, and searches the placings of a few stored endings. It moves a magnetic metal, and some other magnets, only as a whole, and those thin as a usual metal does. For up to three pairs of endings, DFT then relaxes up to 6 Å on each side of the interface, with the rest of the film rigid, and the same atoms of each slab alone. The values are those of the pair with the highest work of separation less the cost of its two cuts, which is the potential's less what the bare slabs gain in DFT. Band edges are the unstrained bulk crystals' in HSE06, plus spin–orbit shifts from r²SCAN in VASP where an element is as heavy as Cu (in a magnet, only with Se, Br, Te or I). They are lined up by the atoms' potentials in each slab's middle, and followed to the interface along any field there. Where a metal's carriers enter r²SCAN's own bands, they are read just behind the relaxed atoms. The crystals were relaxed once beforehand in VASP's r²SCAN+rVV10, and PET-MAD ranked their faces.", "check_against_measurements": {"summary": "The valence offsets were compared with published measurements on 103 pairs, whatever face was measured, and the conduction offsets on 40, many of them derived from measured gaps. They were 0.91 and 0.93 eV off (root mean square). Half of the valence offsets were within 0.38 eV, but 19 missed by over 1 eV, and the worst by 3.9 eV. Sorted afterwards, those with a face that is said to be made neutral by a partly filled plane, or with a warning of a field, did no better than predicting no change, and those with a gap of over 6 eV were about 1.2 eV off. The work and the dipole are unchecked. About a fifth of the library was added after this comparison: most of its magnets, ordered alloys and semimetals, every crystal of over 24 atoms, and those with Pr, Nd or a noble gas.", "properties": {"valence offset": {"bar": "missed, with a mean error in a change of 0.92 eV, against a bar of 0.35 and 1.76 for predicting no change", "least_change_taken_as_resolved": "0.95 eV"}, "conduction offset": {"bar": "missed, with a mean error in a change of 0.70 eV, against a bar of 0.35 and 1.42 for predicting no change", "least_change_taken_as_resolved": "0.95 eV"}}}, "no_result": "In the learned potential PET-MAD the two crystals' atoms mix at once, so the search found no abrupt interface.", "run_times": ["HSE06 band edges of a bulk crystal in our DFT code, 2 runs (4 to 16 atoms): 6 to 10 s each on 16 vCPUs (AMD EPYC).", "r²SCAN+rVV10 potentials and edges of a bulk crystal in our DFT code, 2 runs (4 to 16 atoms): 4 to 5 s each on 16 vCPUs (AMD EPYC)."]}